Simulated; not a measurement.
{"formula": "Ba3PtGe3", "space_group": "C2/m", "property": "plasma frequency and Fermi velocity", "method": {"name": "r²SCAN", "program": "The DFT code and BoltzTraP2 26.3.1", "known_error": "In our tests on 28 metals, its plasma frequencies missed the measured ones by 13% in the median and were mostly too high, most of all in the magnets Fe and FeSn, at 1.7 and 2.6 times the measured."}, "notes": ["BoltzTraP2 interpolated the bands from 2881 irreducible k-points. The sums over the Fermi surface are at 300 K, without spin–orbit coupling. The plasma frequency is Drude's, unscreened. All electrons are taken to have one mean free path λ, which isn't calculated. Correlations that make electrons heavier are left out."], "caution": "The crystal's structure or ground state is in some doubt; see the notes after the results.", "values": {"plasma_frequency_eV": 2.22, "rms_fermi_velocity_1e5_m_per_s": 3.9, "resistivity_times_mean_free_path_1e-16_ohm_m2": 41.7, "lowest_plasma_frequency_eV": 1.15, "highest_plasma_frequency_eV": 2.79, "resistivity_times_mean_free_path_along_best_axis_1e-16_ohm_m2": 25.8, "resistivity_times_mean_free_path_along_worst_axis_1e-16_ohm_m2": 137}, "structure": {"cell": {"a": 12.049, "b": 4.713, "c": 15.406, "beta": 108.58}, "sites": [["Ba", "4i", 0.0068, 0, 0.3846], ["Ba", "4i", 0.108, 0, 0.9211], ["Ba", "4i", 0.2379, 0, 0.2289], ["Pt", "4i", 0.2865, 0, 0.6142], ["Ge", "4i", 0.2974, 0, 0.4542], ["Ge", "4i", 0.4075, 0, 0.9254], ["Ge", "4i", 0.4553, 0, 0.7689]], "relaxed_in": "r²SCAN", "starting_structure": "a guess, made by putting other elements into a known structure and scaling its cell"}, "ground_state": {"method": "r²SCAN", "program": "dft", "energy_above_hull_meV_per_atom": 113, "magnetic_order": "none"}, "notes_on_the_results": {"notes": ["The plasma frequency is 2.79 eV along b, 2.37 at 6° from the normal to the ab plane and 1.15 at 6° from a, with a root mean square of 2.22. On their own k-mesh, these sums have 0.36 states per eV and atom at the Fermi level.", "The resistivity times λ is 25.8 × 10⁻¹⁶ Ω m² along b, 38.8 at 7° from the normal to the ab plane and 137 at 7° from a, with a harmonic mean of 41.7.", "The remaining notes are on the crystal's structure and ground state.", "The crystal's relaxation moved far from the starting structure."]}, "run_times": {"this_property": ["r²SCAN single point with band energies, 10 runs (14 atoms, 120 k-points): from 19 s (bands at 58 k-points) to 2.1 min (bands at 1,441 k-points) on 16 vCPUs (AMD EPYC), summing to 9.5 min.", "BoltzTraP2, band interpolation and Boltzmann transport, 5 runs (14 atoms): from 2 s (5 bands, 58 irreducible k-points) to 53 s (6 bands, 2,881 irreducible k-points) on 4 vCPUs (AMD EPYC), summing to 68 s.", "Together these used 2.6 vCPU-hours."]}}